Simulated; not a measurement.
{"material": "amorphous Al₅₉Ta₂₇Si₁₄ oxide", "family": "silicate, aluminate and oxynitride glasses", "design": {"Al": 59, "Mg": 0, "Sr": 0, "La": 0, "Y": 0, "Sc": 0, "Ta": 27, "Ti": 0, "nitrogen": 0}, "nominal_atomic_percent": {"Al": 20.77, "Ta": 9.51, "Si": 4.93, "O": 64.79}, "method": "One small cell of this glass, which a learned potential quenched from the melt. r²SCAN in the DFT code relaxed the atoms without spin, in a cell whose volume the potential had set, and HSE06 was run on the result. A gap lies between a cell's highest filled and lowest empty levels at Γ, so tail and defect states count. The formation energy is from the elements' crystals and O₂ and N₂ molecules, with no correction. The quench is many orders of magnitude faster than any real melt's, and the glass has no hydrogen or pores, so a deposited film may be denser or lighter. This composition may crystallise or unmix when it is really melted.", "check_against_measurements": "None of these values has been checked against measurements.", "atoms_in_the_cell": {"Al": 17, "O": 51, "Si": 4, "Ta": 7}, "shows_crystalline_order": false, "formation_energy_ev_per_atom": -3.032, "r2scan_gap_ev": 3.56, "hse06_gap_ev": 4.739, "relaxation": {"converged": true, "steps": 8, "energy_change_ev": -0.228, "largest_force_left_ev_per_angstrom": 0.043}, "structure_from_the_learned_potential": {"cubic_cell_side_angstrom": 10.131, "positions_angstrom": {"Al": [[1.824, 7.677, 1.081], [8.151, 2.216, 1.474], [7.805, 9.573, 5.348], [8.525, 4.613, 9.481], [5.618, 2.089, 5.594], [6.793, 0.14, 0.36], [3.879, 10.03, 1.132], [3.871, 2.069, 7.673], [0.604, 3.614, 5.346], [4.576, 8.227, 9.313], [3.265, 7.901, 6.4], [9.795, 9.888, 0.051], [3.157, 2.833, 3.623], [6.025, 1.203, 3.09], [5.346, 9.513, 6.587], [9.46, 6.819, 1.054], [7.867, 3.796, 4.112]], "O": [[4.462, 3.338, 6.507], [4.827, 6.377, 2.37], [0.967, 6.108, 0.77], [7.449, 5.504, 4.605], [6.069, 7.349, 9.138], [6.608, 0.654, 4.81], [9.836, 1.191, 1.206], [2.537, 1.069, 7.15], [4.656, 2.019, 4.098], [1.758, 1.968, 3.015], [2.434, 6.617, 7.412], [8.104, 9.389, 9.693], [2.4, 3.636, 5.032], [4.464, 8.687, 5.238], [6.844, 1.922, 0.023], [3.261, 6.532, 5.053], [3.226, 8.303, 0.276], [7.474, 8.193, 4.349], [2.307, 7.737, 2.767], [8.397, 6.402, 9.849], [2.609, 4.089, 8.091], [9.705, 7.718, 7.983], [9.667, 7.034, 5.031], [0.933, 5.148, 6.211], [5.222, 9.694, 10.076], [7.705, 6.489, 6.997], [4.823, 1.537, 1.583], [0.244, 0.287, 8.632], [6.925, 3.321, 5.597], [2.216, 0.458, 0.948], [8.68, 3.708, 0.783], [5.192, 1.06, 6.972], [7.039, 9.07, 6.972], [7.166, 2.723, 2.927], [4.31, 2.373, 9.303], [8.738, 6.642, 2.578], [0.2, 8.415, 0.828], [4.942, 5.737, 6.832], [9.434, 9.979, 5.79], [9.552, 3.71, 4.148], [7.295, 0.464, 1.989], [7.25, 4.272, 8.267], [0.058, 4.692, 8.81], [4.234, 8.652, 7.673], [1.614, 8.672, 6.226], [3.349, 5.441, 0.278], [0.297, 2.305, 6.449], [4.509, 9.346, 2.67], [1.537, 3.014, 0.571], [3.499, 4.17, 2.608], [5.488, 4.095, 0.882]], "Si": [[5.336, 2.553, 0.365], [4.305, 5.026, 1.547], [1.317, 1.674, 1.506], [8.314, 6.86, 4.097]], "Ta": [[3.134, 4.899, 6.41], [0.586, 7.035, 6.593], [0.733, 0.549, 6.88], [1.677, 4.578, 9.735], [3.993, 7.703, 3.497], [6.639, 4.985, 6.676], [7.729, 7.78, 8.437]]}}, "structure_relaxed_by_dft": {"cubic_cell_side_angstrom": 10.131, "positions_angstrom": {"Al": [[1.834, 7.615, 1.038], [8.142, 2.234, 1.478], [7.857, 9.561, 5.337], [8.476, 4.597, 9.484], [5.673, 2.082, 5.607], [6.809, 0.127, 0.371], [3.871, 10.059, 1.135], [3.913, 2.094, 7.664], [0.623, 3.635, 5.376], [4.555, 8.285, 9.293], [3.306, 7.874, 6.403], [9.812, 9.894, 0.046], [3.174, 2.825, 3.649], [6.05, 1.226, 3.102], [5.356, 9.525, 6.52], [9.436, 6.825, 1.027], [7.894, 3.814, 4.127]], "O": [[4.603, 3.42, 6.552], [4.829, 6.374, 2.379], [0.924, 6.087, 0.7], [7.395, 5.504, 4.584], [6.047, 7.394, 9.117], [6.62, 0.629, 4.82], [9.839, 1.21, 1.206], [2.575, 1.127, 7.091], [4.686, 2.022, 4.134], [1.762, 1.98, 3.021], [2.44, 6.636, 7.454], [8.117, 9.366, 9.695], [2.439, 3.601, 5.101], [4.456, 8.667, 5.21], [6.839, 1.922, 0.055], [3.189, 6.529, 5.068], [3.205, 8.323, 0.251], [7.481, 8.192, 4.33], [2.297, 7.662, 2.743], [8.381, 6.408, 9.803], [2.633, 4.07, 8.085], [9.7, 7.704, 7.89], [9.64, 6.98, 5.02], [0.993, 5.166, 6.234], [5.221, 9.722, 10.087], [7.639, 6.403, 7.034], [4.815, 1.544, 1.613], [0.283, 0.324, 8.642], [6.989, 3.298, 5.62], [2.212, 0.489, 0.93], [8.643, 3.743, 0.814], [5.238, 1.069, 6.979], [7.039, 9.033, 6.947], [7.197, 2.72, 2.95], [4.305, 2.357, 9.322], [8.716, 6.62, 2.554], [0.212, 8.413, 0.827], [4.904, 5.823, 6.801], [9.468, 9.97, 5.797], [9.58, 3.76, 4.171], [7.302, 0.451, 2.005], [7.144, 4.243, 8.316], [0.015, 4.595, 8.831], [4.238, 8.709, 7.65], [1.667, 8.701, 6.228], [3.307, 5.45, 0.336], [0.273, 2.314, 6.469], [4.472, 9.288, 2.638], [1.54, 3.032, 0.58], [3.508, 4.17, 2.652], [5.469, 4.086, 0.91]], "Si": [[5.33, 2.551, 0.383], [4.283, 5.018, 1.565], [1.312, 1.685, 1.514], [8.287, 6.835, 4.078]], "Ta": [[3.115, 4.937, 6.425], [0.617, 7.092, 6.517], [0.762, 0.584, 6.882], [1.651, 4.561, 9.702], [3.968, 7.68, 3.475], [6.54, 4.897, 6.702], [7.7, 7.744, 8.387]]}}, "run_times": ["a learned potential's quench at 7 K/ps in LAMMPS, 4 melts to a run, 4 runs (398 to 403 atoms): 3,680 to 4,020 s each on 4 vCPUs (AMD EPYC).", "a learned potential's quench of 6 small cells in LAMMPS (80 atoms): 277 s on 4 vCPUs (AMD EPYC).", "r²SCAN relaxation, 6 runs (79 to 80 atoms): 19 to 52 s each on 16 vCPUs (AMD EPYC).", "r²SCAN single point, 6 runs (79 to 80 atoms): 6 to 10 s each on 16 vCPUs (AMD EPYC, Intel Xeon).", "HSE06 single point, 6 runs (79 to 80 atoms): 12 to 23 s each on 16 vCPUs (AMD EPYC, Intel Xeon)."]}